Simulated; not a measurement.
{"formula": "Cs3PdH7", "space_group": "P4/mbm", "property": "Bader charges", "method": {"name": "r²SCAN, with Bader's analysis of the density", "program": "our DFT code", "known_error": "In our tests on over 100 crystals, our DFT code's and VASP's mean charges of an element differed by 0.01 e in the median, and by about 0.3 e at most, in perchlorates, where our DFT code's match a calculation with all the electrons."}, "notes": ["Sites are numbered by element in the order of the structure's list, and are given only where an element's atoms differ by 0.05 e or more.", "A Bader charge is not an oxidation state: in a salt it's usually smaller, and in an alloy it also counts how the atoms share the space.", "Our own script averages the atoms' charges, and gives any maximum of the density on a bond between two like atoms of a non-metal or metalloid to those atoms.", "The remaining notes are on the crystal's structure and ground state.", "The gap in r²SCAN is typically 20 to 30% too narrow, by our tests."], "values": {"mean_charges_e": {"Cs": 0.8, "Pd": 0.2, "H": -0.37}, "charges_of_unlike_sites_e": {"H1": -0.75, "H2": -0.31, "H3": -0.31}, "mean_basin_volumes_Å3": {"Cs": 39.2, "Pd": 19.0, "H": 11.9}}, "structure": {"cell": {"a": 8.391, "c": 6.241}, "sites": [["Cs", "2a", 0, 0, 0], ["Cs", "4h", 0.1913, 0.6913, 0.5], ["Pd", "2d", 0, 0.5, 0], ["H", "2b", 0, 0, 0.5], ["H", "4g", 0.1372, 0.6372, 0], ["H", "8k", 0.4022, 0.9022, 0.1837]], "relaxed_in": "r²SCAN", "starting_structure": "a guess, made by putting other elements into another crystal's structure, and relaxing or resizing it with learned potentials"}, "ground_state": {"method": "r²SCAN", "program": "our DFT code", "energy_above_hull_meV_per_atom": 3, "magnetic_order": "none"}, "run_times": {"this_property": ["Our DFT code, r²SCAN single point with Bader charges (22 atoms, 96 k-points): 38 s on 4 vCPUs (Intel Xeon)."]}}